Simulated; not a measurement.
{"material": "Pnma CaMnO₃(100) on P2/c Lu₂WO₆(001)", "family": "junctions of semiconductors and insulators", "design": {"substrate": "Lu2WO6", "film": "CaMnO3", "fit": 1}, "method": "One abrupt interface between two stoichiometric slabs in vacuum, at 0 K, with the film strained to the substrate. Indices are on the axes of each space group's standard setting. Each crystal was relaxed beforehand in r²SCAN+rVV10 in VASP. The learned potential PET-MAD ranked its faces and endings, and with D3 chose the arrangement, and but for magnetic metals and some other magnets set the film's thinning and inner displacements and each slab's far face, which DFT holds as they are. r²SCAN+rVV10 in our DFT code (PAW, 480 eV, dipole correction) relaxed up to 6 Å on each side of the interface, and the same atoms of each slab alone, for up to three pairs of endings. The values are those of the pair with the highest work of separation less the cost of its two cuts, which is the potential's less what the bare slabs gain in DFT. Band edges are those of the unstrained bulk crystals in HSE06, plus any spin–orbit shift from r²SCAN in VASP, lined up by the atoms' potentials in each slab's middle, and followed to the interface along any field there.", "check_against_measurements": {"summary": "The valence offsets were compared with published measurements on 103 pairs, whatever face was measured, and the conduction offsets on 40, many of them derived from measured gaps. They were 0.91 and 0.93 eV off (root mean square). Half of the valence offsets were within 0.38 eV, but 19 missed by over 1 eV, and the worst by 3.9 eV. Sorted afterwards, those with a face that is said to be made neutral by a partly filled plane, or with a warning of a field, did no better than predicting no change, and those with a gap of over 6 eV were about 1.2 eV off. The work and the dipole are unchecked. About a fifth of the library was added after this comparison: most of its magnets, ordered alloys and semimetals, every crystal of over 24 atoms, and those with Pr, Nd or a noble gas.", "properties": {"valence offset": {"bar": "missed, with a mean error in a change of 0.92 eV, against a bar of 0.35 and 1.76 for predicting no change", "least_change_taken_as_resolved": "0.95 eV"}, "conduction offset": {"bar": "missed, with a mean error in a change of 0.70 eV, against a bar of 0.35 and 1.42 for predicting no change", "least_change_taken_as_resolved": "0.95 eV"}}}, "known_limit": "Where our DFT code holds a lanthanide's 4f shell in the core, it uses pslibrary's PAW files with an added f projector. That projector was set by agreement with VASP, so a repeat in VASP isn't wholly independent.", "warnings": ["Real CaMnO₃ has another antiferromagnetic order than this one.", "HSE06 can miss a magnet's gap by over 1 eV. It makes those of iron(III)'s and chromium(III)'s oxides too wide, and those of manganese(II)'s compounds too narrow.", "The 4f electrons of Lu are held in the core, as for a trivalent atom, by pslibrary's PAW files with an added f projector that was set by agreement with VASP.", "Only those faces of Lu₂WO₆ that have small cells were tried, so it may have one of lower energy.", "Nothing tests how far the two crystals would react in time, or whether this interface could be grown. Other faces, endings or oxygen contents can give very different values."], "caution": "Some of these results are doubtful; see the notes after them.", "substrate": {"formula": "Lu2WO6", "space_group": "P2/c", "lattice_lengths_A": [7.454, 5.209, 11.105], "face": "(001)", "cells_in_the_ending": 1, "outer_planes_before_relaxing": "LuO₂, WO₂ at 0.6 Å, Lu₂O₂ at 2.0 Å, O₂ at 2.4 Å", "on_the_relaxed_bare_face": "each element's outermost atom lies at a depth of 0.0 Å for O, 0.3 Å for Lu and 0.7 Å for W", "hse06_gap_eV": 4.74, "r2scan_rvv10_gap_without_spin_orbit_coupling_eV": 3.73, "spin_orbit_coupling_included": true, "bare_ionisation_energy_eV": 7.8, "bare_electron_affinity_eV": 3.05}, "film": {"formula": "CaMnO3", "space_group": "Pnma", "lattice_lengths_A": [5.281, 7.41, 5.243], "face": "(100)", "cells_in_the_ending": 1, "outer_planes_before_relaxing": "O₂, CaMn₂O₂ at 1.1 Å, Ca at 1.3 Å, O₂ at 2.2 Å", "on_the_relaxed_bare_face": "each element's outermost atom lies at a depth of 0.0 Å for O, 0.8 Å for Ca and 1.1 Å for Mn", "space_group_note": "The group is that without the spins. The cell was relaxed in a magnetic order of lower symmetry.", "note": "The lattice lengths are the unstrained crystal's, and the bare levels the strained film's.", "hse06_gap_eV": 1.91, "r2scan_rvv10_gap_without_spin_orbit_coupling_eV": 1.12, "spin_orbit_coupling_included": false, "bare_ionisation_energy_eV": 7.6, "bare_electron_affinity_eV": 5.69}, "fit": "1 cell of CaMnO₃(100) on 1 of Lu₂WO₆(001), with [001] along [010], in 38.8 Å² and 162 atoms; the film is strained by +0.6% and −0.7% in the plane and +0.0% along its normal", "values": {"valence_offset_eV": -0.49, "conduction_offset_eV": -3.32, "work_of_separation_J_per_m2": 1.86, "shortest_distance_across_A": 1.99, "interface_dipole_eV": -0.68, "alignment": "staggered (type II), with the lower conduction edge in CaMnO₃ and the higher valence edge in Lu₂WO₆"}, "standard_errors": {"work_of_separation_J_per_m2": 0.09, "valence_offset_eV": 0.56, "conduction_offset_eV": 0.56, "interface_dipole_eV": 0.42, "shortest_distance_across_A": 0.08}, "definitions": {"valence_offset_eV": "The film's valence edge less the substrate's.", "conduction_offset_eV": "The film's conduction edge less the substrate's.", "work_of_separation_J_per_m2": "The energy to part the interface into two relaxed slabs, with the film still strained.", "shortest_distance_across_A": "The shortest distance between an atom of the substrate and one of the film.", "interface_dipole_eV": "How far joining raises the film's levels against the substrate's, from where a common vacuum level puts them.", "standard_errors": "Rough allowances for tied endings, a field in a slab, charge in r²SCAN's bands or a semimetal's gap on the k-mesh. They aren't statistical, and leave out the method's own error."}, "search": ["the learned potential PET-MAD, with D3's dispersion, relaxed 32 placings of 2 pairs of endings, and has a work of separation of 2.08 J/m² for this one", "Lu₂WO₆ ends, before relaxing and in one cell of its face, in LuO₂, WO₂ at 0.6 Å, Lu₂O₂ at 2.0 Å, O₂ at 2.4 Å", "CaMnO₃ ends, before relaxing and in one cell of its face, in O₂, CaMn₂O₂ at 1.1 Å, Ca at 1.3 Å, O₂ at 2.2 Å", "the potential has no spin, and was given Ge in place of Mn"], "other_endings": ["in the same DFT with Lu₂WO₆ ending in O, LuO at 1.3 Å, WO₂ at 1.7 Å, Lu₂O₂ at 3.1 Å (the cut goes through a plane of LuO₂, and leaves it partly filled, with O), which ranks 0.11 J/m² behind: valence offset +0.64 eV, conduction offset −2.19 eV, dipole +0.15 eV and work of separation 1.68 J/m², with a bare ionisation energy of 8.09 eV for Lu₂WO₆ and Mn–O nearest across (its joined cell's furthest atom, of O, moved 2.13 Å; less sure, for a rearranged joined cell and the start of a reaction or of mixing)", "another pair of endings ties with the first, in this ranking or in the potential's alone, so its values could have come first"], "bonding": "shortest distance across 1.99 Å (O–W, the film's atom first); contacts within 1.17 times their covalent radii and 0.7 Å of both atoms' shortest: O–W 2.6 per nm² at 1.99 Å, O–Lu 2.6 per nm² at 2.11 Å, Ca–O 7.7 per nm² at 2.30–2.55 Å", "magnetism": ["bulk CaMnO₃ is antiferromagnetic, with 2.7 µB on Mn, which came lowest from 4 collinear starts in VASP's r²SCAN before it was relaxed, by 2 meV for each magnetic atom; longer and non-collinear orders weren't tried, and the real crystal's may differ", "in our DFT code's spheres, which differ from VASP's, its magnetic atoms nearest the interface have 2.2 to 2.3 µB on Mn, against 2.2 µB on Mn at the bare face; inside the slab they have 2.4 µB on Mn", "CaMnO₃'s cells are counted as magnetic ones, and its slab's moments needn't cancel", "with spins started as in the bulk, the joined cell has 0.0 µB, and its parts 0.0"], "moments_of_the_structures_atoms_bohr_magnetons": [0.0, -0.0, 0.0, 0.0, 0.0, -0.0, 0.0, 0.0, 0.0, -0.0, -0.0, 0.0, -0.0, 0.0, 0.0, -0.0, 0.0, -0.0, 0.0, -0.0, 0.0, 0.0, 0.0, 0.0, -0.0, 0.0, -0.0, 0.0, -0.0, 0.0, -0.0, 0.0, 0.0, -0.0, 0.0, -0.0, 0.0, 0.0, -0.0, 0.0, 0.0, 0.0, 0.0, 0.0, -0.0, 0.0, 0.0, 0.0, 0.0, -0.0, -0.0, 0.0, 0.0, -0.0, 0.0, 0.0, 0.0, -0.0, -0.0, 0.0, -0.0, -0.0, 0.0, 0.0, 0.0, 0.0, -0.0, 0.0, 0.0, -0.0, 0.0, 0.03, -0.08, 0.08, 0.0, 0.0, 2.27, -2.26, 0.0, -0.0, -0.03, 0.03, -0.03, 0.03, 0.0, -0.0, 2.46, -2.46, -0.0, -0.0, -0.05, 0.05, -0.05, 0.06, -0.0, -0.0, 2.44, -2.44, 0.0, 0.0, -0.05, 0.05, -0.04, 0.04, -0.0, -0.0, 2.44, -2.44, -0.0, 0.0, -0.05, 0.05, -0.05, 0.05, -0.0, 0.0, 2.44, -2.44, 0.0, 0.0, -0.05, 0.05, -0.05, 0.05, -0.0, 0.0, 2.44, -2.44, 0.0, 0.0, -0.05, 0.04, -0.05, 0.05, 0.0, 0.0, 2.45, -2.43, 0.0, 0.0, -0.05, 0.05, -0.05, 0.05, -0.0, 0.01, 2.48, -2.44, 0.0, -0.0, -0.02, 0.03, -0.05, 0.02, -0.0, 0.01, 2.25, -2.33, 0.01, -0.0, -0.06, 0.05], "structure": {"cell_A": [[5.209, 0.0, 0.0], [0.0, 7.454, 0.0], [0.0, 0.0, 60.48]], "symbols": "O O Lu O W O O O Lu Lu O O W O O Lu O O O O Lu O W O O O Lu Lu O O W O O Lu O O O O Lu O W O O O Lu Lu O O W O O Lu O O O O Lu O W O O O Lu Lu O O W O O Lu O O O O Ca O Mn Mn O Ca O O O O Ca O Mn Mn O Ca O O O O Ca O Mn Mn O Ca O O O O Ca O Mn Mn O Ca O O O O Ca O Mn Mn O Ca O O O O Ca O Mn Mn O Ca O O O O Ca O Mn Mn O Ca O O O O Ca O Mn Mn O Ca O O O O Ca O Mn Mn O Ca O O", "substrate_atoms": 72, "positions_from_the_learned_potential_A": [[3.69, 3.15, 7.92], [5.04, 6.75, 7.81], [1.86, 3.94, 8.05], [2.34, 6.14, 8.08], [1.25, 0.18, 8.45], [1.17, 1.78, 7.67], [0.28, 4.49, 9.58], [2.74, 0.7, 9.69], [4.2, 2.48, 9.8], [3.92, 6.09, 9.71], [2.71, 4.09, 10.11], [0.21, 0.38, 10.04], [1.25, 4.48, 11.35], [0.75, 2.71, 11.32], [2.4, 6.12, 11.41], [1.68, 0.71, 11.71], [5.02, 5.59, 11.75], [3.38, 2.05, 12.02], [1.82, 4.29, 13.12], [0.17, 0.74, 13.3], [3.57, 5.61, 13.41], [2.8, 0.18, 13.67], [3.93, 1.84, 13.77], [4.48, 3.6, 13.77], [5.02, 5.97, 14.98], [2.5, 2.25, 15.03], [0.96, 3.88, 15.24], [1.24, 0.15, 15.24], [2.5, 5.51, 15.46], [5.02, 1.79, 15.5], [3.93, 5.92, 16.71], [4.48, 4.16, 16.71], [2.8, 0.12, 16.81], [3.57, 2.15, 17.08], [0.17, 7.02, 17.18], [1.82, 3.47, 17.37], [3.39, 5.72, 18.48], [5.04, 2.17, 18.67], [1.64, 7.04, 18.77], [2.41, 1.61, 19.04], [1.28, 3.27, 19.14], [0.73, 5.03, 19.14], [0.19, 7.4, 20.35], [2.7, 3.68, 20.39], [4.25, 5.31, 20.61], [3.97, 1.58, 20.61], [2.7, 6.94, 20.82], [0.19, 3.22, 20.87], [1.28, 7.35, 22.08], [0.73, 5.59, 22.08], [2.41, 1.55, 22.18], [1.64, 3.58, 22.45], [5.04, 0.99, 22.55], [3.39, 4.9, 22.73], [1.81, 7.15, 23.83], [0.16, 3.58, 24.05], [3.55, 1.0, 24.17], [2.81, 3.03, 24.41], [3.95, 4.7, 24.49], [4.48, 6.46, 24.54], [5.0, 1.41, 25.81], [2.45, 5.1, 25.67], [0.95, 6.72, 26.16], [1.29, 3.04, 26.03], [2.52, 0.93, 26.25], [4.97, 4.65, 26.23], [4.0, 1.5, 27.47], [4.42, 7.12, 27.65], [2.93, 3.02, 27.54], [3.4, 5.16, 27.7], [0.3, 2.43, 27.99], [1.58, 6.06, 28.16], [1.49, 5.05, 52.81], [1.49, 1.1, 52.81], [0.44, 3.07, 52.19], [3.33, 6.8, 51.8], [2.8, 1.15, 51.65], [2.8, 4.99, 51.65], [2.77, 3.07, 51.74], [0.39, 6.8, 51.78], [4.47, 4.7, 50.8], [4.47, 1.44, 50.8], [1.85, 5.16, 50.11], [1.85, 0.98, 50.11], [2.94, 3.07, 49.32], [5.15, 6.8, 49.22], [0.27, 1.2, 49.15], [0.27, 4.95, 49.16], [0.59, 3.07, 49.08], [2.86, 6.8, 48.86], [3.97, 4.7, 48.04], [3.97, 1.44, 48.04], [1.34, 5.18, 47.57], [1.34, 0.97, 47.57], [0.22, 3.07, 46.69], [3.18, 6.8, 46.53], [2.86, 1.21, 46.48], [2.86, 4.94, 46.49], [2.54, 3.07, 46.44], [0.3, 6.8, 46.28], [4.39, 4.71, 45.39], [4.39, 1.44, 45.39], [1.78, 5.16, 44.94], [1.78, 0.98, 44.94], [2.9, 3.07, 44.05], [5.15, 6.8, 43.89], [0.26, 1.21, 43.84], [0.26, 4.93, 43.84], [0.57, 3.07, 43.79], [2.82, 6.8, 43.64], [3.94, 4.71, 42.75], [3.94, 1.44, 42.75], [1.33, 5.17, 42.3], [1.33, 0.98, 42.3], [0.22, 3.07, 41.41], [3.18, 6.8, 41.25], [2.86, 1.21, 41.2], [2.86, 4.94, 41.2], [2.54, 3.07, 41.15], [0.3, 6.8, 41.0], [4.39, 4.71, 40.11], [4.39, 1.44, 40.11], [1.78, 5.16, 39.66], [1.78, 0.98, 39.66], [2.9, 3.07, 38.77], [5.15, 6.8, 38.61], [0.26, 1.21, 38.56], [0.26, 4.93, 38.56], [0.57, 3.07, 38.51], [2.82, 6.8, 38.36], [3.94, 4.71, 37.47], [3.94, 1.44, 37.47], [1.33, 5.17, 37.02], [1.33, 0.98, 37.02], [0.22, 3.07, 36.13], [3.18, 6.8, 35.97], [2.86, 1.21, 35.92], [2.86, 4.94, 35.92], [2.54, 3.07, 35.87], [0.3, 6.8, 35.71], [4.38, 4.71, 34.83], [4.36, 1.44, 34.81], [1.75, 5.13, 34.35], [1.75, 1.01, 34.33], [2.86, 3.07, 33.55], [5.19, 6.81, 33.36], [0.23, 1.22, 33.22], [0.25, 4.92, 33.22], [0.56, 3.06, 33.13], [2.9, 6.79, 33.25], [3.83, 4.73, 32.36], [3.84, 1.45, 32.27], [1.15, 5.18, 31.54], [1.09, 0.97, 31.44], [0.15, 3.03, 30.42], [3.08, 6.81, 30.88], [2.79, 1.22, 30.86], [2.85, 4.92, 30.88], [2.41, 3.08, 30.75], [0.21, 6.75, 29.87], [4.13, 4.8, 29.66], [3.87, 1.32, 29.46]], "relaxed_positions_A": [[3.69, 3.15, 7.92], [5.04, 6.75, 7.81], [1.86, 3.94, 8.05], [2.34, 6.14, 8.08], [1.25, 0.18, 8.45], [1.17, 1.78, 7.67], [0.28, 4.49, 9.58], [2.74, 0.7, 9.69], [4.2, 2.48, 9.8], [3.92, 6.09, 9.71], [2.71, 4.09, 10.11], [0.21, 0.38, 10.04], [1.25, 4.48, 11.35], [0.75, 2.71, 11.32], [2.4, 6.12, 11.41], [1.68, 0.71, 11.71], [5.02, 5.59, 11.75], [3.38, 2.05, 12.02], [1.82, 4.29, 13.12], [0.17, 0.74, 13.3], [3.57, 5.61, 13.41], [2.8, 0.18, 13.67], [3.93, 1.84, 13.77], [4.48, 3.6, 13.77], [5.02, 5.97, 14.98], [2.5, 2.25, 15.03], [0.96, 3.88, 15.24], [1.24, 0.15, 15.24], [2.5, 5.51, 15.46], [5.02, 1.79, 15.5], [3.93, 5.92, 16.71], [4.48, 4.16, 16.71], [2.8, 0.12, 16.81], [3.57, 2.15, 17.08], [0.17, 7.02, 17.18], [1.82, 3.47, 17.37], [3.39, 5.72, 18.48], [5.04, 2.17, 18.67], [1.64, 7.04, 18.77], [2.41, 1.61, 19.04], [1.28, 3.27, 19.14], [0.73, 5.03, 19.14], [0.19, 7.4, 20.35], [2.7, 3.68, 20.39], [4.25, 5.31, 20.61], [3.97, 1.58, 20.61], [2.7, 6.94, 20.82], [0.19, 3.22, 20.87], [1.28, 7.35, 22.08], [0.73, 5.59, 22.08], [2.41, 1.55, 22.18], [1.64, 3.58, 22.45], [5.04, 0.99, 22.55], [3.39, 4.9, 22.73], [1.81, 7.16, 23.85], [0.2, 3.58, 24.04], [3.55, 0.98, 24.16], [2.84, 3.02, 24.41], [3.97, 4.69, 24.48], [4.49, 6.46, 24.55], [5.04, 1.42, 25.77], [2.48, 5.1, 25.69], [0.98, 6.69, 26.12], [1.33, 3.05, 26.03], [2.56, 0.89, 26.26], [5.03, 4.66, 26.21], [4.07, 1.49, 27.44], [4.51, 7.09, 27.61], [3.0, 3.02, 27.49], [3.48, 5.15, 27.67], [0.37, 2.43, 27.95], [1.66, 5.98, 28.21], [1.38, 5.05, 52.7], [1.38, 1.1, 52.71], [0.33, 3.08, 52.09], [3.22, 6.81, 51.7], [2.7, 1.16, 51.55], [2.7, 5.0, 51.55], [2.67, 3.08, 51.63], [0.28, 6.81, 51.68], [4.37, 4.71, 50.7], [4.37, 1.45, 50.69], [1.75, 5.17, 50.01], [1.75, 0.99, 50.01], [2.83, 3.08, 49.22], [5.05, 6.81, 49.12], [0.16, 1.2, 49.05], [0.16, 4.95, 49.05], [0.48, 3.08, 48.98], [2.75, 6.81, 48.76], [3.86, 4.71, 47.93], [3.86, 1.45, 47.93], [1.24, 5.18, 47.47], [1.24, 0.98, 47.47], [0.11, 3.08, 46.59], [3.07, 6.81, 46.43], [2.76, 1.21, 46.38], [2.76, 4.94, 46.38], [2.44, 3.08, 46.33], [0.19, 6.81, 46.17], [4.28, 4.71, 45.29], [4.28, 1.44, 45.28], [1.68, 5.17, 44.83], [1.68, 0.99, 44.84], [2.8, 3.08, 43.95], [5.04, 6.81, 43.79], [0.15, 1.22, 43.74], [0.15, 4.94, 43.74], [0.47, 3.08, 43.69], [2.72, 6.81, 43.53], [3.83, 4.71, 42.65], [3.83, 1.44, 42.64], [1.23, 5.17, 42.19], [1.23, 0.98, 42.2], [0.11, 3.08, 41.31], [3.07, 6.81, 41.15], [2.76, 1.21, 41.1], [2.76, 4.94, 41.1], [2.44, 3.08, 41.05], [0.19, 6.81, 40.89], [4.28, 4.71, 40.0], [4.28, 1.44, 40.0], [1.68, 5.17, 39.55], [1.68, 0.99, 39.55], [2.8, 3.08, 38.66], [5.04, 6.81, 38.51], [0.15, 1.22, 38.46], [0.15, 4.94, 38.46], [0.47, 3.08, 38.41], [2.72, 6.81, 38.25], [3.83, 4.71, 37.36], [3.83, 1.44, 37.36], [1.23, 5.17, 36.91], [1.23, 0.98, 36.91], [0.11, 3.08, 36.02], [3.07, 6.81, 35.87], [2.76, 1.21, 35.82], [2.76, 4.94, 35.82], [2.44, 3.08, 35.77], [0.19, 6.81, 35.61], [4.28, 4.7, 34.74], [4.29, 1.46, 34.73], [1.66, 5.15, 34.26], [1.67, 1.01, 34.25], [2.75, 3.09, 33.44], [5.07, 6.81, 33.28], [0.15, 1.21, 33.14], [0.16, 4.95, 33.13], [0.43, 3.08, 33.03], [2.75, 6.8, 33.09], [3.71, 4.76, 32.25], [3.72, 1.43, 32.21], [1.09, 5.19, 31.54], [1.08, 0.98, 31.49], [0.13, 3.04, 30.41], [2.99, 6.83, 30.74], [2.76, 1.23, 30.75], [2.8, 4.95, 30.73], [2.43, 3.09, 30.63], [0.24, 6.75, 29.85], [4.2, 4.81, 29.62], [3.97, 1.31, 29.43]], "largest_force_eV_per_A": 0.044}, "notes_on_the_results": {"warnings": ["The slab of Lu₂WO₆ carries a field, by which its levels are put 0.15 eV higher at the interface than in its middle. The values are less sure for that."]}, "run_times": ["structure search with the learned potential PET-MAD and D3 (162 atoms): 571 s on 16 vCPUs (AMD EPYC).", "r²SCAN+rVV10 potentials and edges of a bulk crystal in our DFT code (36 atoms): 31 s on 16 vCPUs (AMD EPYC).", "HSE06 band edges of a bulk crystal in our DFT code (36 atoms): 98 s on 60 vCPUs (AMD EPYC).", "r²SCAN+rVV10 potentials and edges of a bulk crystal in our DFT code (20 atoms): 11 s on 16 vCPUs (AMD EPYC).", "HSE06 band edges of a bulk crystal in our DFT code (20 atoms): 27 s on 16 vCPUs (AMD EPYC).", "r²SCAN+rVV10 relaxation of a slab in our DFT code, 7 runs (72 to 162 atoms): 168 to 6,369 s each on 16 vCPUs (AMD EPYC, Intel Xeon).", "r²SCAN+rVV10 single point of a slab in our DFT code, 2 runs (162 atoms): 912 to 1,201 s each on 60 vCPUs (Intel Xeon).", "r²SCAN+rVV10 single point of a slab in our DFT code, 2 runs (72 atoms): 75 to 261 s each on 16 vCPUs (AMD EPYC, Intel Xeon).", "r²SCAN+rVV10 relaxation of a slab in our DFT code (90 atoms): 352 s on 16 vCPUs (Intel Xeon).", "r²SCAN+rVV10 single point of a slab in our DFT code (90 atoms): 315 s on 16 vCPUs (Intel Xeon)."]}